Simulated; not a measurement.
{"material": "P6₃/mmc BaAgP(0001) on F-43m GaAs(111)B", "family": "junctions of semiconductors and insulators", "design": {"substrate": "GaAs", "film": "BaAgP", "fit": 1}, "method": "One abrupt interface between two stoichiometric slabs in vacuum, at 0 K, with the film strained to the substrate. Indices are on the axes of each space group's standard setting. Each crystal was relaxed beforehand in r²SCAN+rVV10 in VASP. The learned potential PET-MAD ranked its faces and endings, and with D3 chose the arrangement, and but for magnetic metals and some other magnets set the film's thinning and inner displacements and each slab's far face, which DFT holds as they are. r²SCAN+rVV10 in our DFT code (PAW, 480 eV, dipole correction) relaxed up to 6 Å on each side of the interface, and the same atoms of each slab alone, for up to three pairs of endings. The values are those of the pair with the highest work of separation less the cost of its two cuts, which is the potential's less what the bare slabs gain in DFT. Band edges are those of the unstrained bulk crystals in HSE06, plus any spin–orbit shift from r²SCAN in VASP, lined up by the atoms' potentials in each slab's middle, and followed to the interface along any field there.", "check_against_measurements": {"summary": "The valence offsets were compared with published measurements on 103 pairs, whatever face was measured, and the conduction offsets on 40, many of them derived from measured gaps. They were 0.91 and 0.93 eV off (root mean square). Half of the valence offsets were within 0.38 eV, but 19 missed by over 1 eV, and the worst by 3.9 eV. Sorted afterwards, those with a face that is said to be made neutral by a partly filled plane, or with a warning of a field, did no better than predicting no change, and those with a gap of over 6 eV were about 1.2 eV off. The work and the dipole are unchecked. About a fifth of the library was added after this comparison: most of its magnets, ordered alloys and semimetals, every crystal of over 24 atoms, and those with Pr, Nd or a noble gas.", "properties": {"valence offset": {"bar": "missed, with a mean error in a change of 0.92 eV, against a bar of 0.35 and 1.76 for predicting no change", "least_change_taken_as_resolved": "0.95 eV"}, "conduction offset": {"bar": "missed, with a mean error in a change of 0.70 eV, against a bar of 0.35 and 1.42 for predicting no change", "least_change_taken_as_resolved": "0.95 eV"}}}, "known_limit": "Our DFT code often warns that a k-mesh, which is shifted off Γ, lacks the crystal's symmetry. For 107 bulk crystals with that warning, the HSE06 gaps were within 0.1 eV of VASP's. Its effect on the slabs is untested.", "warnings": ["Nothing tests how far the two crystals would react in time, or whether this interface could be grown. Other faces, endings or oxygen contents can give very different values."], "caution": "Some of these results are doubtful; see the notes after them.", "substrate": {"formula": "GaAs", "space_group": "F-43m", "lattice_lengths_A": [5.65, 5.65, 5.65], "face": "(111)B", "cells_in_the_ending": 4, "outer_planes_before_relaxing": "Ga, As₄ at 2.4 Å", "on_the_relaxed_bare_face": "each element's outermost atom lies at a depth of 0.0 Å for Ga and 1.0 Å for As", "hse06_gap_eV": 1.31, "r2scan_rvv10_gap_without_spin_orbit_coupling_eV": 1.02, "spin_orbit_coupling_included": true, "bare_ionisation_energy_eV": 4.86, "bare_electron_affinity_eV": 3.55}, "film": {"formula": "BaAgP", "space_group": "P6_3/mmc", "lattice_lengths_A": [4.484, 4.484, 8.865], "face": "(0001)", "cells_in_the_ending": 2, "outer_planes_before_relaxing": "Ba, Ag₂P₂ at 2.2 Å", "on_the_relaxed_bare_face": "each element's outermost atom lies at a depth of 0.0 Å for Ba, 1.0 Å for Ag and 1.6 Å for P", "note": "The lattice lengths are the unstrained crystal's, and the bare levels the strained film's.", "hse06_gap_eV": 0.73, "r2scan_rvv10_gap_without_spin_orbit_coupling_eV": 0.39, "spin_orbit_coupling_included": true, "bare_ionisation_energy_eV": 1.4, "bare_electron_affinity_eV": 0.67}, "fit": "6 cells of BaAgP(0001) on 8 of GaAs(111)B, with [1-100] along [10-1], in 110.6 Å² and 202 atoms; the film is strained by +2.9% and +2.9% in the plane and −2.1% along its normal", "values": {"valence_offset_eV": 0.4, "conduction_offset_eV": -0.17, "work_of_separation_J_per_m2": 1.41, "shortest_distance_across_A": 2.28, "interface_dipole_eV": -3.06, "alignment": "straddling (type I), with the lower conduction edge in BaAgP and the higher valence edge in BaAgP"}, "standard_errors": {}, "definitions": {"valence_offset_eV": "The film's valence edge less the substrate's.", "conduction_offset_eV": "The film's conduction edge less the substrate's.", "work_of_separation_J_per_m2": "The energy to part the interface into two relaxed slabs, with the film still strained.", "shortest_distance_across_A": "The shortest distance between an atom of the substrate and one of the film.", "interface_dipole_eV": "How far joining raises the film's levels against the substrate's, from where a common vacuum level puts them."}, "search": ["the learned potential PET-MAD, with D3's dispersion, relaxed 32 placings of 2 pairs of endings, and has a work of separation of 1.44 J/m² for this one", "GaAs(111)B is made neutral by a partly filled outer plane, and ends, before relaxing and in 4 cells of its face, in Ga, As₄ at 2.4 Å", "BaAgP(0001) is made neutral by a partly filled outer plane, and ends, before relaxing and in 2 cells of its face, in Ba, Ag₂P₂ at 2.2 Å"], "other_endings": ["in the same DFT with GaAs ending in As₃, Ga₄ at 0.8 Å, which ranks 0.81 J/m² behind: valence offset +0.79 eV, conduction offset +0.22 eV, dipole −3.66 eV and work of separation 0.74 J/m², with a bare ionisation energy of 5.86 eV for GaAs and Ba–As nearest across (its joined cell's furthest atom, of Ag, moved 1.09 Å; less sure, for charge in r²SCAN's own bands, states deep in a bare slab's gap and a rearranged bare slab)"], "bonding": "shortest distance across 2.28 Å (P–Ga, the film's atom first); contacts within 1.17 times their covalent radii and 0.7 Å of both atoms' shortest: P–Ga 2.7 per nm² at 2.28–2.45 Å, Ag–As 1.8 per nm² at 2.56–2.79 Å, Ag–Ga 2.7 per nm² at 2.71–2.88 Å, Ba–As 6.3 per nm² at 3.16–3.43 Å, Ba–Ga 3.6 per nm² at 3.30–3.82 Å", "structure": {"cell_A": [[7.99, 0.0, 0.0], [0.0, 13.839, 0.0], [0.0, 0.0, 56.0]], "symbols": "Ga Ga Ga As As As As Ga Ga Ga Ga As As As As Ga Ga Ga Ga As As As As Ga Ga Ga Ga As As As As Ga Ga Ga Ga As As As As Ga Ga Ga Ga As As As As Ga Ga Ga Ga As As As As Ga Ga Ga Ga As As As As Ga Ga Ga Ga As As As As Ga Ga Ga Ga As As As As Ga Ga Ga Ga As As As As Ga Ga Ga Ga As As As As Ga Ga Ga Ga As As As As Ga Ga Ga Ga As As As As Ga Ba Ag P Ag P Ba Ba Ag P Ag P Ba Ba Ag P Ag P Ba Ba Ag P Ag P Ba Ba Ag P Ag P Ba Ba Ag P Ag P Ba Ba Ag P Ag P Ba Ba Ag P Ag P Ba Ba Ag P Ag P Ba Ba Ag P Ag P Ba Ba Ag P Ag P Ba Ba Ag P Ag P Ba Ba Ag P Ag P Ba Ba Ag P Ag P Ba Ba Ag P Ag P Ba", "substrate_atoms": 112, "positions_from_the_learned_potential_A": [[2.15, 5.67, 6.52], [3.99, 2.48, 6.52], [5.84, 5.67, 6.52], [6.24, 3.31, 6.6], [7.99, 0.29, 6.6], [1.74, 3.31, 6.6], [3.99, 13.83, 6.66], [0.0, 0.0, 9.09], [6.0, 3.45, 9.08], [4.0, 13.84, 9.16], [1.99, 3.45, 9.08], [0.0, 4.6, 9.95], [1.99, 1.16, 9.95], [4.0, 4.61, 9.94], [6.0, 1.15, 9.95], [2.0, 1.15, 12.39], [0.0, 4.61, 12.39], [5.99, 1.15, 12.39], [3.99, 4.61, 12.39], [2.0, 5.77, 13.2], [3.99, 2.31, 13.2], [5.99, 5.77, 13.2], [0.0, 2.31, 13.2], [3.99, 2.31, 15.65], [2.0, 5.77, 15.65], [0.0, 2.31, 15.65], [5.99, 5.77, 15.65], [0.0, 0.0, 16.46], [5.99, 3.46, 16.46], [3.99, 0.0, 16.46], [2.0, 3.46, 16.46], [5.99, 3.46, 18.91], [0.0, 0.0, 18.91], [2.0, 3.46, 18.91], [3.99, 0.0, 18.91], [2.0, 1.15, 19.73], [0.0, 4.61, 19.73], [5.99, 1.15, 19.73], [3.99, 4.61, 19.73], [0.0, 4.61, 22.17], [2.0, 1.15, 22.17], [3.99, 4.61, 22.17], [5.99, 1.15, 22.17], [3.99, 2.31, 23.01], [2.0, 5.75, 23.0], [0.02, 2.3, 23.03], [5.99, 5.78, 22.93], [2.01, 5.71, 25.47], [4.02, 2.28, 25.47], [5.92, 5.77, 25.32], [0.03, 2.26, 25.51], [6.03, 3.51, 26.27], [0.01, 13.79, 26.45], [2.06, 3.4, 26.49], [3.91, 13.81, 26.43], [2.55, 2.86, 28.98], [6.15, 12.59, 6.52], [7.99, 9.4, 6.52], [1.84, 12.59, 6.52], [2.25, 10.23, 6.6], [3.99, 7.21, 6.6], [5.74, 10.23, 6.6], [7.99, 6.91, 6.66], [4.0, 6.92, 9.09], [2.0, 10.37, 9.08], [0.0, 6.92, 9.16], [5.99, 10.37, 9.08], [4.0, 11.52, 9.95], [5.99, 8.07, 9.95], [0.0, 11.53, 9.94], [2.01, 8.07, 9.95], [5.99, 8.07, 12.39], [3.99, 11.53, 12.39], [2.0, 8.07, 12.39], [7.99, 11.53, 12.39], [5.99, 12.69, 13.2], [0.0, 9.23, 13.2], [2.0, 12.69, 13.2], [3.99, 9.23, 13.2], [0.0, 9.23, 15.65], [5.99, 12.69, 15.65], [3.99, 9.23, 15.65], [2.0, 12.69, 15.65], [3.99, 6.92, 16.46], [2.0, 10.38, 16.46], [0.0, 6.92, 16.46], [5.99, 10.38, 16.46], [2.0, 10.38, 18.91], [3.99, 6.92, 18.91], [5.99, 10.38, 18.91], [7.99, 6.92, 18.91], [5.99, 8.07, 19.73], [3.99, 11.53, 19.73], [2.0, 8.07, 19.73], [7.99, 11.53, 19.73], [3.99, 11.53, 22.17], [5.99, 8.07, 22.17], [7.99, 11.53, 22.17], [2.0, 8.07, 22.17], [7.98, 9.23, 22.87], [5.98, 12.68, 23.02], [4.0, 9.24, 23.04], [2.0, 12.68, 22.97], [6.01, 12.74, 25.49], [7.99, 9.16, 25.24], [1.94, 12.77, 25.4], [4.0, 9.11, 25.5], [1.89, 10.41, 26.2], [3.92, 6.89, 26.43], [6.15, 10.38, 26.38], [0.01, 6.93, 26.19], [0.14, 10.47, 28.04], [2.09, 12.84, 49.48], [3.53, 1.31, 47.64], [0.73, 1.31, 47.84], [7.16, 12.84, 47.91], [4.64, 12.84, 47.54], [2.01, 12.84, 45.52], [6.09, 1.31, 45.58], [0.71, 1.31, 43.38], [3.38, 1.31, 43.38], [4.71, 12.84, 43.38], [7.37, 12.84, 43.38], [2.04, 12.84, 41.21], [6.04, 1.31, 41.21], [3.38, 1.31, 39.04], [0.71, 1.31, 39.04], [7.37, 12.84, 39.04], [4.71, 12.84, 39.04], [2.04, 12.84, 36.87], [6.04, 1.31, 36.87], [0.71, 1.31, 34.7], [3.38, 1.31, 34.7], [4.71, 12.84, 34.7], [7.37, 12.84, 34.7], [2.06, 12.9, 32.35], [6.03, 1.34, 32.46], [2.96, 0.17, 29.07], [0.93, 1.41, 30.2], [7.01, 12.31, 29.99], [4.71, 12.9, 30.62], [6.04, 1.33, 28.54], [2.09, 3.62, 49.48], [3.53, 5.92, 47.64], [0.73, 5.92, 47.84], [7.16, 3.61, 47.91], [4.64, 3.62, 47.54], [2.01, 3.62, 45.52], [6.09, 5.92, 45.58], [0.71, 5.92, 43.38], [3.38, 5.92, 43.38], [4.71, 3.62, 43.38], [7.37, 3.62, 43.38], [2.04, 3.62, 41.21], [6.04, 5.92, 41.21], [3.38, 5.92, 39.04], [0.71, 5.92, 39.04], [7.37, 3.62, 39.04], [4.71, 3.62, 39.04], [2.04, 3.62, 36.87], [6.04, 5.92, 36.87], [0.71, 5.92, 34.7], [3.38, 5.92, 34.7], [4.71, 3.62, 34.7], [7.37, 3.62, 34.7], [2.1, 3.6, 32.63], [6.02, 5.87, 32.58], [3.22, 6.02, 30.32], [0.66, 6.06, 30.7], [0.21, 3.76, 30.06], [4.34, 3.62, 30.29], [5.95, 5.84, 28.61], [2.09, 8.23, 49.48], [3.53, 10.54, 47.64], [0.73, 10.54, 47.84], [7.16, 8.23, 47.91], [4.64, 8.23, 47.54], [2.01, 8.23, 45.52], [6.09, 10.54, 45.58], [0.71, 10.54, 43.38], [3.38, 10.54, 43.38], [4.71, 8.23, 43.38], [7.37, 8.23, 43.38], [2.04, 8.23, 41.21], [6.04, 10.54, 41.21], [3.38, 10.54, 39.04], [0.71, 10.54, 39.04], [7.37, 8.23, 39.04], [4.71, 8.23, 39.04], [2.04, 8.23, 36.87], [6.04, 10.54, 36.87], [0.71, 10.54, 34.7], [3.38, 10.54, 34.7], [4.71, 8.23, 34.7], [7.37, 8.23, 34.7], [2.07, 8.28, 32.5], [5.95, 10.51, 32.57], [1.17, 6.93, 28.47], [0.69, 10.48, 30.27], [7.24, 8.36, 30.27], [4.75, 8.08, 30.77], [3.85, 10.37, 28.86]], "relaxed_positions_A": [[2.15, 5.67, 6.52], [3.99, 2.48, 6.52], [5.84, 5.67, 6.52], [6.24, 3.31, 6.6], [7.99, 0.29, 6.6], [1.74, 3.31, 6.6], [3.99, 13.83, 6.66], [0.0, 0.0, 9.09], [6.0, 3.45, 9.08], [4.0, 13.84, 9.16], [1.99, 3.45, 9.08], [0.0, 4.6, 9.95], [1.99, 1.16, 9.95], [4.0, 4.61, 9.94], [6.0, 1.15, 9.95], [2.0, 1.15, 12.39], [0.0, 4.61, 12.39], [5.99, 1.15, 12.39], [3.99, 4.61, 12.39], [2.0, 5.77, 13.2], [3.99, 2.31, 13.2], [5.99, 5.77, 13.2], [0.0, 2.31, 13.2], [3.99, 2.31, 15.65], [2.0, 5.77, 15.65], [0.0, 2.31, 15.65], [5.99, 5.77, 15.65], [0.0, 0.0, 16.46], [5.99, 3.46, 16.46], [3.99, 0.0, 16.46], [2.0, 3.46, 16.46], [5.99, 3.46, 18.91], [0.0, 0.0, 18.91], [2.0, 3.46, 18.91], [3.99, 0.0, 18.91], [2.0, 1.15, 19.73], [0.0, 4.61, 19.73], [5.99, 1.15, 19.73], [3.99, 4.61, 19.73], [0.0, 4.61, 22.17], [2.0, 1.15, 22.17], [3.99, 4.61, 22.17], [5.99, 1.15, 22.17], [3.99, 2.3, 23.01], [2.0, 5.75, 23.0], [0.02, 2.3, 23.03], [5.99, 5.78, 22.94], [2.01, 5.71, 25.47], [4.03, 2.29, 25.48], [5.92, 5.78, 25.34], [0.04, 2.28, 25.52], [6.03, 3.52, 26.28], [0.03, 13.8, 26.44], [2.07, 3.41, 26.49], [3.92, 13.81, 26.43], [2.55, 2.88, 29.0], [6.15, 12.59, 6.52], [7.99, 9.4, 6.52], [1.84, 12.59, 6.52], [2.25, 10.23, 6.6], [3.99, 7.21, 6.6], [5.74, 10.23, 6.6], [7.99, 6.91, 6.66], [4.0, 6.92, 9.09], [2.0, 10.37, 9.08], [0.0, 6.92, 9.16], [5.99, 10.37, 9.08], [4.0, 11.52, 9.95], [5.99, 8.07, 9.95], [0.0, 11.53, 9.94], [2.01, 8.07, 9.95], [5.99, 8.07, 12.39], [3.99, 11.53, 12.39], [2.0, 8.07, 12.39], [7.99, 11.53, 12.39], [5.99, 12.69, 13.2], [0.0, 9.23, 13.2], [2.0, 12.69, 13.2], [3.99, 9.23, 13.2], [0.0, 9.23, 15.65], [5.99, 12.69, 15.65], [3.99, 9.23, 15.65], [2.0, 12.69, 15.65], [3.99, 6.92, 16.46], [2.0, 10.38, 16.46], [0.0, 6.92, 16.46], [5.99, 10.38, 16.46], [2.0, 10.38, 18.91], [3.99, 6.92, 18.91], [5.99, 10.38, 18.91], [7.99, 6.92, 18.91], [5.99, 8.07, 19.73], [3.99, 11.53, 19.73], [2.0, 8.07, 19.73], [7.99, 11.53, 19.73], [3.99, 11.53, 22.17], [5.99, 8.07, 22.17], [7.99, 11.53, 22.17], [2.0, 8.07, 22.17], [7.99, 9.22, 22.86], [5.98, 12.68, 23.02], [4.0, 9.25, 23.04], [2.0, 12.69, 22.96], [6.02, 12.75, 25.5], [7.99, 9.13, 25.23], [1.95, 12.77, 25.39], [4.0, 9.11, 25.5], [1.89, 10.41, 26.16], [3.92, 6.9, 26.43], [6.17, 10.38, 26.33], [0.02, 6.93, 26.2], [0.15, 10.5, 28.0], [2.07, 12.85, 49.5], [3.5, 1.32, 47.66], [0.7, 1.32, 47.86], [7.14, 12.85, 47.93], [4.62, 12.85, 47.55], [1.98, 12.85, 45.54], [6.06, 1.32, 45.59], [0.69, 1.32, 43.39], [3.35, 1.32, 43.39], [4.68, 12.85, 43.39], [7.35, 12.85, 43.39], [2.02, 12.85, 41.22], [6.02, 1.32, 41.22], [3.35, 1.32, 39.05], [0.69, 1.32, 39.05], [7.35, 12.85, 39.05], [4.68, 12.85, 39.05], [2.02, 12.85, 36.88], [6.02, 1.32, 36.88], [0.69, 1.32, 34.71], [3.35, 1.32, 34.71], [4.68, 12.85, 34.71], [7.35, 12.85, 34.71], [2.04, 12.93, 32.37], [6.01, 1.34, 32.51], [2.96, 0.16, 29.03], [0.96, 1.45, 30.21], [6.93, 12.2, 29.99], [4.69, 12.91, 30.62], [6.07, 1.33, 28.56], [2.07, 3.62, 49.5], [3.5, 5.93, 47.66], [0.7, 5.93, 47.86], [7.14, 3.62, 47.93], [4.62, 3.63, 47.55], [1.98, 3.62, 45.54], [6.06, 5.93, 45.59], [0.69, 5.93, 43.39], [3.35, 5.93, 43.39], [4.68, 3.62, 43.39], [7.35, 3.62, 43.39], [2.02, 3.62, 41.22], [6.02, 5.93, 41.22], [3.35, 5.93, 39.05], [0.69, 5.93, 39.05], [7.35, 3.62, 39.05], [4.68, 3.62, 39.05], [2.02, 3.62, 36.88], [6.02, 5.93, 36.88], [0.69, 5.93, 34.71], [3.35, 5.93, 34.71], [4.68, 3.62, 34.71], [7.35, 3.62, 34.71], [2.09, 3.62, 32.66], [6.01, 5.88, 32.6], [3.18, 5.99, 30.34], [0.63, 6.09, 30.73], [0.23, 3.79, 30.05], [4.36, 3.63, 30.3], [5.93, 5.83, 28.64], [2.07, 8.24, 49.5], [3.5, 10.55, 47.66], [0.7, 10.54, 47.86], [7.14, 8.23, 47.93], [4.62, 8.24, 47.55], [1.98, 8.24, 45.54], [6.06, 10.54, 45.59], [0.69, 10.54, 43.39], [3.35, 10.54, 43.39], [4.68, 8.24, 43.39], [7.35, 8.24, 43.39], [2.02, 8.24, 41.22], [6.02, 10.54, 41.22], [3.35, 10.54, 39.05], [0.69, 10.54, 39.05], [7.35, 8.24, 39.05], [4.68, 8.24, 39.05], [2.02, 8.24, 36.88], [6.02, 10.54, 36.88], [0.69, 10.54, 34.71], [3.35, 10.54, 34.71], [4.68, 8.24, 34.71], [7.35, 8.24, 34.71], [2.05, 8.3, 32.53], [5.92, 10.5, 32.62], [1.16, 6.96, 28.5], [0.69, 10.48, 30.22], [7.2, 8.39, 30.3], [4.71, 8.08, 30.77], [3.83, 10.37, 28.85]], "largest_force_eV_per_A": 0.046}, "notes_on_the_results": {"warnings": ["GaAs's bare levels, and so the dipole, are those of its partly filled plane, and may be far from a real surface's. So may the line-up, where the crystals hardly bond.", "BaAgP's bare levels, and so the dipole, are those of its partly filled plane, and may be far from a real surface's. So may the line-up, where the crystals hardly bond.", "The joined cell has rearranged, moving an atom of Ga in GaAs by 2.3 Å and an atom of Ag in BaAgP by 4.6 Å, and another search could end elsewhere.", "The crystals have begun to react or mix, and the values include that. These atoms have lost at least half of their shortest bonds to their own crystal, and are bonded to the other: 1 P of BaAgP (from Ag to Ga) and 1 Ag of BaAgP (from P to As).", "Alone, the slab of GaAs has rearranged, moving an atom of Ga by 2.6 Å. Its bare levels are that slab's, and the work is measured against it.", "Alone, the slab of BaAgP has rearranged, moving an atom of Ag by 3.5 Å. Its bare levels are that slab's, and the work is measured against it."]}, "run_times": ["structure search with the learned potential PET-MAD and D3 (202 atoms): 481 s on 16 vCPUs (AMD EPYC).", "r²SCAN+rVV10 potentials and edges of a bulk crystal in our DFT code, 2 runs (2 to 6 atoms): 8 to 9 s each on 16 vCPUs (AMD EPYC, Intel Xeon).", "HSE06 band edges of a bulk crystal in our DFT code, 2 runs (2 to 6 atoms): 8 to 11 s each on 16 vCPUs (AMD EPYC, Intel Xeon).", "r²SCAN+rVV10 relaxation of a slab in our DFT code, 5 runs (90 to 202 atoms): 129 to 2,046 s each on 16 vCPUs (AMD EPYC, Intel Xeon).", "r²SCAN+rVV10 single point of a slab in our DFT code, 2 runs (202 atoms): 222 to 702 s each on 60 vCPUs (AMD EPYC, Intel Xeon).", "r²SCAN+rVV10 single point of a slab in our DFT code, 3 runs (90 to 112 atoms): 84 to 424 s each on 16 vCPUs (AMD EPYC, Intel Xeon)."]}